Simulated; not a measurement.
{"property": "local vibrational modes of a defect", "host": "monoclinic HfO₂", "formula": "HfO2", "defect": "Si on a site of Hf paired with an interstitial O", "symbol": "Si_Hf–O_i", "charge": "-2", "space_group_of_the_host": "P2_1/c", "series": ["Local modes of Si on a site of Hf paired with another defect, in monoclinic HfO₂", "Local modes of Si_Hf–O_i in monoclinic HfO₂, by charge", "Local modes of Si_Hf–O_i(-2) across hosts"], "method": "Every value is calculated by DFT, and not measured, in the plane-wave PAW program VASP 6.6.1, and is in the meta-GGA r²SCAN unless it's under another method's name. The cell has 96 sites, on the lattice of r²SCAN in our DFT code, with one mean-value k-point, a cutoff of 500 eV and the PAW files Hf_sv_GW, O_GW_new and Si. Its charge has a uniform background, and its forces no correction for that. Each run began with a rough one in PBEsol, from neutral atoms, whose mismatch in charge can set off a BRMIX warning there. The form and spin that it starts from were the lowest at this charge in HSE06, in a search of many sites, shapes and spins in our DFT code, on an earlier build, in which this charge is stable for some Fermi levels. That leaves out states whose carrier spreads into the host's bands. Such a search misses a lower form in about 4% of cases. r²SCAN relaxed that start, and moved each light atom (Si#2 and O#1) by ±0.02 Å along three axes. The other force constants began as the perfect supercell's in r²SCAN, with guessed springs for new bonds. Those that a local mode needs were then calculated, by further moves along it, until at least 95% of it lay along calculated moves. That analysis is by our own code. To compare methods, the screened hybrid HSE06 and the GGAs PBEsol and RPBE were each set to relax the defect in that cell, and to move it there along the highest of those modes, up to three (only the highest of a degenerate set), allowing for a small change in their shape. All keep that one lattice. Each method's own would change its values. There is no dispersion term, spin–orbit coupling, temperature or zero-point expansion of the lattice.", "lab_check": "For modes of heavier atoms, r²SCAN passed a check against 45 measured lines in semiconductors, with none in an oxide. It found no mode for one. Its harmonic values of the rest were 2.0% off on average and 9% at worst, and its changes between defects in one host were 8% off, with the right sign in 269 of the 270 that were over 3%. HSE06 was about 2% off, and PBEsol and RPBE 3 to 4% too low. Over both H and heavier atoms, 45 isotope shifts were 4.6% off. Most of the measured lines were read in abstracts, reviews and tables, and no mode in a gap of the host's bands was among them.", "known_error": "In 95 defects in oxides, nitrides and other crystals with wide gaps, a cell of about twice this size changed local modes by 0.5% on average and 2.6% at most, but for one that relaxed otherwise. A 2×2×2 k-mesh changed those of about 120 defects by 0.2% on average and 3% at most. Harder PAW files at 950 eV changed 115 defects' modes by 0.5% on average and 7% at most. Moving every atom changed three defects' by at most 0.2%. A mode near a band's edge can count as local in one cell and not in another, and one can be missed if it's weakly localised, above all in a gap, or if it lies mostly on a displaced neighbour. Under 1,000 cm⁻¹ HSE06's values, which come from its forces, are now and then rough. ", "definitions": "A local mode here lies outside the perfect crystal's phonon bands (over 1% above their top, or in a gap and 2.5% clear of them), and has at least 30% of its kinetic energy on the light atoms and their neighbours. The defect's other atoms may have modes of their own, which are given apart, and only where they were calculated and lie over 2% above the bands. The point group is that of the atoms within about 3 Å of the defect, to 0.05 Å. Modes that it makes degenerate are given as one, at their mean, since the cell's shape and its k-points can split them, and can lower the point group too. Wavenumbers are harmonic unless they're called anharmonic, and are for each element's commonest isotope. Whether a mode shows in infrared absorption or Raman scattering isn't calculated. A light atom's force constants and own wavenumbers are with every other atom held, along its three principal axes, and aren't lines of a spectrum. Its quartiles are those of the wavenumbers among which its kinetic energy along that axis is shared once all atoms move. Inside the host's bands these are rough, since they rest mostly on the perfect crystal's force constants, and are no sharp lines. A small v is a vacancy.", "structure_in_r²SCAN": {"shape": "One O lies between the sites, with 4 Hf at 2.18 to 2.27 Å and 6 O at 2.40 to 2.69 Å. One O lies between the sites, with 3 Hf at 2.03 to 2.32 Å and 5 O at 2.40 to 2.63 Å. One Si lies 0.65 Å from a 7-fold site of Hf, with 4 O at 1.64 to 1.68 Å. A 3-fold site of O is empty, 1.22 Å from the O, 1.22 Å from the O and 5.04 Å from the Si.", "point_group": "C1", "atoms_Å": {"O#1": "0.000 0.000 0.000", "Si#2": "1.044 -2.075 -4.636", "O#3": "-0.211 -3.033 -5.069", "O#4": "0.450 -0.674 -3.987", "O#5": "1.144 -1.476 -6.193", "O#6": "2.082 -3.064 -3.753", "Hf#7": "-1.826 0.408 0.781", "Hf#8": "0.603 -1.965 0.361", "Hf#9": "1.100 0.090 -2.039", "O#10": "0.115 -1.683 -1.710", "O#11": "-0.819 -1.299 1.869", "O#12": "-1.078 2.265 0.176"}, "largest_force_left_eV/Å": 0.006}, "electrons_in_r²SCAN": {"net_spin_μB": 0, "least_gap_within_one_spin_at_the_k_point_eV": 4.41, "energies_of_other_net_spins_above_it_unrelaxed_eV": {"2 μB": 4.61}}, "top_of_the_host's_phonon_bands_in_r²SCAN": "820 cm⁻¹, from the force constants of a perfect cell of 144 sites. Those lack the long-range field of the longest longitudinal optical waves, which may lie higher, or in a gap. Without that field a gap among the optical bands can also close, and a mode in it then isn't listed.", "local_modes": [{"r²SCAN_wavenumber_cm⁻¹": 972, "degeneracy": 1, "lies": "18% above the host's phonon bands", "motion": "It mainly stretches O#3–Si#2.", "shares_of_its_kinetic_energy": {"O#3": 0.66, "Si#2": 0.15, "O#5": 0.15}, "moves_for_a_longest_of_1": {"Si#2": "0.26 0.15 0.20", "O#3": "-0.74 -0.68 -0.06", "O#4": "-0.03 0.07 0.06", "O#5": "0.14 0.22 -0.39", "O#11": "0.00 0.00 0.05"}, "changes_of_bonds_with_those_moves": {"Si#2–O#3": 1.31, "Si#2–O#5": 0.57, "Si#2–O#6": -0.18}, "isotopes_in_r²SCAN": [{"change": "³⁰Si in place of ²⁸Si at Si#2", "wavenumber_cm⁻¹": 967, "shift_cm⁻¹": -4.7}, {"change": "¹⁸O in place of ¹⁶O at O#3", "wavenumber_cm⁻¹": 938, "shift_cm⁻¹": -33.6}], "by_method_cm⁻¹": {"r²SCAN": 972, "HSE06": 976, "PBEsol": 940, "RPBE": 951}, "methods'_range_as_%_of_their_mean": 3.8}, {"r²SCAN_wavenumber_cm⁻¹": 901, "degeneracy": 1, "lies": "10% above the host's phonon bands", "shares_of_its_kinetic_energy": {"O#4": 0.36, "Si#2": 0.28, "O#5": 0.22, "O#3": 0.04}, "moves_for_a_longest_of_1": {"O#1": "0.03 0.02 -0.04", "Si#2": "0.04 -0.66 0.09", "O#3": "0.24 0.20 0.08", "O#4": "-0.34 0.79 0.51", "O#5": "0.16 0.28 -0.70", "O#6": "-0.12 0.15 -0.11", "O#10": "0.05 0.10 -0.02", "O#11": "0.01 0.00 0.15"}, "changes_of_bonds_with_those_moves": {"Si#2–O#3": -0.65, "Si#2–O#4": 1.53, "Si#2–O#5": 1.09, "Si#2–O#6": -0.68, "O#1–O#11": 0.16}, "isotopes_in_r²SCAN": [{"change": "³⁰Si in place of ²⁸Si at Si#2", "wavenumber_cm⁻¹": 892, "shift_cm⁻¹": -8.4}], "by_method_cm⁻¹": {"r²SCAN": 901, "HSE06": 909, "PBEsol": 871, "RPBE": 881}, "methods'_range_as_%_of_their_mean": 4.3}, {"r²SCAN_wavenumber_cm⁻¹": 843, "degeneracy": 1, "lies": "3% above the host's phonon bands, but so near them that the longest longitudinal optical waves, which the cell lacks, may reach it", "shares_of_its_kinetic_energy": {"O#5": 0.29, "O#4": 0.25, "Si#2": 0.23, "O#3": 0.06, "O#11": 0.03}, "moves_for_a_longest_of_1": {"O#1": "-0.06 0.03 0.07", "Si#2": "-0.32 0.05 0.58", "O#3": "0.36 0.30 0.08", "O#4": "0.35 -0.74 -0.45", "O#5": "0.25 0.43 -0.87", "O#6": "-0.06 0.05 -0.14", "O#10": "-0.06 -0.11 0.06", "O#11": "0.01 0.02 0.29"}, "changes_of_bonds_with_those_moves": {"Si#2–O#3": -0.53, "Si#2–O#4": -1.32, "Si#2–O#5": 1.52, "Si#2–O#6": -0.22, "O#1–O#11": 0.16}, "isotopes_in_r²SCAN": [{"change": "³⁰Si in place of ²⁸Si at Si#2", "wavenumber_cm⁻¹": 837, "shift_cm⁻¹": -6.2}], "by_method_cm⁻¹": {"r²SCAN": 843, "HSE06": 850, "PBEsol": 816, "RPBE": 826}, "methods'_range_as_%_of_their_mean": 4.1}], "light_atoms_in_r²SCAN": [{"atom": "Si#2", "neighbours_Å": {"O#3": 1.637, "O#4": 1.654, "O#5": 1.671, "O#6": 1.684}, "principal_axes": [{"axis": "-0.53 0.56 -0.64", "force_constant_eV/Å²": 42.0, "own_wavenumber_cm⁻¹": 639, "quartiles_cm⁻¹": [360, 590, 770]}, {"axis": "-0.33 -0.83 -0.45", "force_constant_eV/Å²": 40.1, "own_wavenumber_cm⁻¹": 625, "quartiles_cm⁻¹": [350, 530, 900]}, {"axis": "0.78 0.03 -0.62", "force_constant_eV/Å²": 29.1, "own_wavenumber_cm⁻¹": 532, "quartiles_cm⁻¹": [280, 450, 630]}]}, {"atom": "O#1", "neighbours_Å": {"Hf#7": 2.028, "Hf#8": 2.087, "Hf#9": 2.318, "O#10": 2.402, "O#11": 2.419, "O#12": 2.515}, "principal_axes": [{"axis": "0.66 -0.68 -0.31", "force_constant_eV/Å²": 22.0, "own_wavenumber_cm⁻¹": 612, "quartiles_cm⁻¹": [500, 640, 730]}, {"axis": "0.45 0.69 -0.57", "force_constant_eV/Å²": 16.2, "own_wavenumber_cm⁻¹": 525, "quartiles_cm⁻¹": [400, 510, 640]}, {"axis": "-0.60 -0.24 -0.76", "force_constant_eV/Å²": 7.33, "own_wavenumber_cm⁻¹": 353, "quartiles_cm⁻¹": [220, 300, 440]}]}], "bonds_by_method_Å": {"mean from Si#2 to O#3, O#4, O#5 and O#6": {"r²SCAN": 1.661, "HSE06": 1.657, "PBEsol": 1.675, "RPBE": 1.674}, "mean from O#1 to Hf#7 and Hf#8": {"r²SCAN": 2.057, "HSE06": 2.05, "PBEsol": 2.059, "RPBE": 2.067}}, "host_crystal": {"primitive_cell_Å": ["5.1136 0.0000 -0.0068", "0.0000 5.1816 0.0000", "-0.8647 0.0000 5.2237"], "supercell_matrices": {"96 sites": [[0, 0, -2], [2, 0, 1], [-1, -2, 0]]}}, "run_times": ["r²SCAN relaxation, force constants and local modes, in VASP, in the small cell (97 atoms): 4,776 s on 32 vCPUs (AMD EPYC).", "HSE06 relaxation and displacements, in VASP, in the small cell (97 atoms): 8,679 s on 32 vCPUs (Intel Xeon).", "PBEsol relaxation and displacements, in VASP, in the small cell (97 atoms): 1,671 s on 16 vCPUs (AMD EPYC).", "RPBE relaxation and displacements, in VASP, in the small cell (97 atoms): 3,024 s on 16 vCPUs (AMD EPYC).", "r²SCAN single point at another spin, in VASP, in the small cell (97 atoms): 251 s on 32 vCPUs (AMD EPYC)."]}